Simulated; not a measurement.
{"film": "amorphous In–Ga oxide (In:Ga = 1:5)", "defect": "two H in an oxygen vacancy", "series": "Pairs of H in oxygen vacancies in amorphous In–Ga oxide (In:Ga = 1:5), from site to site", "method": "Plane-wave PAW DFT in our DFT code, at the one k-point (¼, ¼, ¼) and at the film's own fixed lattice. r²SCAN found the structures, with the middle of a smooth cutoff at 330 eV in the searches and then at 540 eV. HSE06, DD-PBE0 and HISS are single points at those structures, at 510 eV. DD-PBE0 has 1/ε∞ = 0.298 of exact exchange, by the film's calculated ε∞, and HISS is a double range-separated hybrid. An even number of electrons was relaxed without spin, and then tested for a lower magnetic state in r²SCAN, but in the hybrids only at saddles with a narrow gap. \"HSE06, relaxed\" is no single point, but has each structure converged again in HSE06. At each charge DFT relaxed starting structures about the site, and for a full shell that stayed there a learned potential proposed more. The lowest form at the site was taken, which needn't be the lowest in the cell. Where hops were searched, it then settled, step by step, into any lower minimum that it reaches with its electrons kept, either over less than 0.2 eV or, if that minimum is no hop away, by a way no higher than its lowest hop. Values are for the settled form unless they say otherwise. At charge 0 only forms with both H on metals were searched, and others may lie lower. At +2, which was searched less widely, the pair is H₂, or one H on metal with a hydroxyl near it. A hop moves an O or H by over 1.5 Å to another site, or changes what an H is bonded to. It keeps any trapped electrons at every minimum and saddle on its way, and in r²SCAN has a barrier back of at least 0.15 eV. Its barrier is r²SCAN's highest saddle over the start, with no zero-point energy or correction for images. Where it has several, those within 0.1 eV of that one were tested too, and some lower ones, as where its prefactor is large. Its rate adds the waiting time over any of them that lengthens the wait by a quarter or more in some method. An untested one may still be the slowest. A rate is along that one way, and counts no time in any minimum but the start. A hop's end may fall further. A single hop may be undone, so these aren't the activation energies of diffusion. Climbing-image nudged elastic bands (NEBs) ran towards the likeliest neighbouring minima. A saddle was sought at each hump, and any that converged was relaxed down both sides, until saddles, or NEBs with no hump, joined the two ends, or a few rounds had run. The lowest hops found are given, with each sort of end in turn. Rates are from harmonic transition-state theory with quantum modes and no thermal expansion, times Skodje and Truhlar's tunnelling factor for a parabolic barrier. A prefactor is one saddle's rate divided by exp(−barrier/kT), so it includes the zero-point energy, which the barrier leaves out. Every method's rate has r²SCAN's prefactor, in which any other mode within 15 cm⁻¹ of zero counts as 15. The modes are the whole cell's, at the lower cutoff. Structures and charges are r²SCAN's. In, Ga and Zn count as bonded to O within 2.65, 2.35 and 2.5 Å, and to H within 2.45, 2.2 and 2.25. A bond to O is broken or made if it passes that by 0.15 Å on both sides. Coordinates are in Å from the O, the vacant site, the H or the middle of two H.", "film's_making": "The film is modelled by 8 cubic, periodic and stoichiometric cells of 180 atoms, with no surface and no hydrogen of their own. A learned potential cooled each from a melt, at 10 K/ps from 1,900 to 700 K, at no pressure. r²SCAN relaxed the cells to zero pressure, though a cube keeps a shear stress of about 1 GPa, and aged them: it put a vacancy (neutral, and +2) or a proton at each O, or a hydride beside each metal atom, relaxed, undid that and relaxed again, and kept any form that was over 0.04 eV lower with no O–O or metal–metal bond. A wider search can still find lower ones. A sputtered or ALD film isn't made so, and its structure may differ.", "known_errors": "At 34 sites r²SCAN's search was repeated with twice the effort and another seed. Of their 50 lowest barriers, 37 stayed within 0.05 eV. The rest moved by a median of 24%, and three several-fold, mostly as the defect began in another form. At the full cutoff and with opposite finite differences, 12 hops' r²SCAN prefactors moved by 0.08 of a decade (root mean square; 20%), but the harmonic approximation itself wasn't tested. Converged again in cells eight times as large, in r²SCAN at the lower cutoff, 61 barriers moved by 0.10 eV (root mean square; 12% of their mean), and most where the defect rearranges the film widely. Nine more had saddles whose filled level lay over r²SCAN's conduction edge or within 0.3 eV of it, and at least four of those ionised. Even with their electrons kept at the defect, the nine fell by 25% on average (17% in HSE06 at those structures), and two by over 75%. At the same structures, 31 r²SCAN barriers differed in VASP by 0.05 eV (root mean square; 6%). Against the RPA at the same structures, 36 barriers of defects with H were on average 12% lower in r²SCAN, and 7 to 8% in HSE06 and DD-PBE0, while HISS's scattered by 12%. For 24 of bare vacancies, the root mean square difference was 5% in HSE06 and DD-PBE0, 10% in r²SCAN and 14% in HISS.", "lab_check": "We found no measured barrier or rate that is known to be this defect's, so these values are unchecked. Models of films' anneals and transistors' drift that were built on like calculations have missed their tests against measurements.", "cell": {"atoms": "In12 Ga60 O108", "side_Å": 12.94, "film's_density_g/cm³": 5.5}, "site": "cell 7, site 94 (Ga3), an O that was chosen at random, apart from its cell's others", "charges": [{"charge": "0", "start": {"vacant_O_site_in_the_perfect_film": {"its_metals_(and_how_many_O_each_has)": "Ga at 1.83 Å (5 O), Ga at 1.95 Å (6 O), Ga at 1.95 Å (5 O)", "Bader_charge_e": -1.33, "electron's_potential_energy_over_the_mean_at_O_eV": 0.34}, "hydrogen_is": "two H on metals", "hydrogen": [{"nearest_O_Å": 2.456, "its_metals": "Ga at 1.66 Å (4 O), Ga at 2.07 Å (5 O)", "other_H_Å": 2.458, "Bader_charge_e": -0.48}, {"nearest_O_Å": 2.282, "its_metals": "Ga at 1.67 Å (4 O), Ga at 1.90 Å (4 O)", "other_H_Å": 2.458, "Bader_charge_e": -0.45}]}, "search": "31 relaxations at neighbouring places, 22 NEBs and 21 saddles", "ionising": "It can give electrons to the conduction band, as it becomes one H on metal and a hydroxyl.", "hops": [{"hop": "from two H on metals to one H on metal and a hydroxyl", "saddles_on_the_way": 3, "H_moves_Å": [0.89, 2.05], "film's_change": {"furthest_move": "O by 1.12 Å", "move_over_0.5_Å": "1 O and 1 Ga", "bonds_broken": "3 Ga–O", "bonds_made": "1 In–O and 1 Ga–O"}, "saddle": {"its_unstable_mode_moves_most": "H", "hydrogen": [{"nearest_O_Å": 2.663, "its_metals": "Ga at 1.60 Å (4 O), Ga at 2.17 Å (5 O)", "other_H_Å": 2.562, "Bader_charge_e": -0.46}, {"nearest_O_Å": 1.331, "next_O_Å": 2.45, "between_those_O_Å": 2.64, "nearest_O's_metals": "Ga at 1.97 Å (5 O), In at 2.15 Å (6 O), In at 2.31 Å (5 O)", "its_metals": "Ga at 1.76 Å (3 O), In at 2.39 Å (6 O)", "other_H_Å": 2.562, "Bader_charge_e": 0.11}], "atoms_within_3.5_Å_of_the_moving_H_xyz": "H 0.00 0.00 0.00; O 0.50 0.73 1.00; Ga -0.06 -1.05 -1.41; In 2.26 0.72 -0.24; Ga -2.18 1.05 0.03; O -1.96 -0.13 1.48; H -0.03 -1.96 1.65; Ga -0.34 -0.03 2.60; O 1.94 -0.85 -1.83; O -1.87 1.00 -1.83; O 1.15 2.26 -1.62; O -1.39 2.66 0.29; O 2.66 -1.31 0.79; O 0.28 -2.92 -0.98; Ga -0.48 1.85 -2.69; In -0.04 2.82 1.82; Ga -0.62 -3.22 0.84", "imaginary_wavenumber_cm⁻¹": 1115}, "end": {"hydrogen_is": "one H on metal and a hydroxyl", "hydrogen": [{"nearest_O_Å": 2.658, "its_metals": "Ga at 1.60 Å (4 O)", "other_H_Å": 2.672, "Bader_charge_e": -0.46}, {"nearest_O_Å": 0.998, "next_O_Å": 2.34, "between_those_O_Å": 2.69, "nearest_O's_metals": "Ga at 2.01 Å (5 O), In at 2.22 Å (6 O), In at 2.38 Å (5 O)", "other_H_Å": 2.672, "Bader_charge_e": 0.49}], "trapped_electrons": {"of_the_highest_filled_level": "Ga with 3 O has 32% (and gains 1.00 e)"}}, "end_over_the_start_eV": {"r²SCAN": 0.42, "HSE06": 0.47, "DD-PBE0": 0.55, "HISS": 0.7, "HSE06, relaxed": 0.44}, "barrier_eV": {"r²SCAN": 0.73, "HSE06": 0.87, "DD-PBE0": 0.96, "HISS": 1.1, "HSE06, relaxed": 0.87}, "barrier's_range_across_methods": {"eV": 0.38, "percent_of_their_mean": 42}, "zero-point_change_eV": -0.12, "rates": {"100 °C": {"prefactor_THz": 4000.0, "log10_of_the_rate_per_second": {"r²SCAN": 5.8, "HSE06": 3.9, "DD-PBE0": 2.7, "HISS": 0.7, "HSE06, relaxed": 3.9}, "range_in_decades": 5.1, "H's_rate_over_D's": 2.7}, "250 °C": {"prefactor_THz": 1500.0, "log10_of_the_rate_per_second": {"r²SCAN": 8.2, "HSE06": 6.8, "DD-PBE0": 5.9, "HISS": 4.6, "HSE06, relaxed": 6.8}, "range_in_decades": 3.6, "H's_rate_over_D's": 1.9}, "400 °C": {"prefactor_THz": 970.0, "log10_of_the_rate_per_second": {"r²SCAN": 9.6, "HSE06": 8.5, "DD-PBE0": 7.8, "HISS": 6.7, "HSE06, relaxed": 8.5}, "range_in_decades": 2.8, "H's_rate_over_D's": 1.7}}}, {"hop": "H moves among the metals", "saddles_on_the_way": 3, "H_moves_Å": [3.54, 1.58], "film's_change": {"furthest_move": "O by 0.92 Å", "move_over_0.5_Å": "4 O", "bonds_broken": "1 In–O and 2 Ga–O", "bonds_made": "2 In–O and 3 Ga–O"}, "saddle": {"its_unstable_mode_moves_most": "H", "hydrogen": [{"nearest_O_Å": 2.298, "its_metals": "Ga at 1.76 Å (4 O), Ga at 1.89 Å (4 O)", "other_H_Å": 3.034, "Bader_charge_e": -0.47}, {"nearest_O_Å": 2.505, "its_metals": "Ga at 1.61 Å (5 O), Ga at 2.17 Å (5 O)", "other_H_Å": 3.034, "Bader_charge_e": -0.45}], "atoms_within_3.5_Å_of_the_moving_H_xyz": "H 0.00 0.00 0.00; Ga 1.03 0.84 -1.16; Ga 0.82 -1.52 0.76; O 2.05 -0.83 -0.61; O 0.06 2.36 -0.49; O -0.10 -2.60 -0.48; O -0.07 -1.49 2.40; O -2.36 -1.29 1.10; O -2.64 1.28 -0.13; H -1.55 0.55 -2.55; Ga -1.87 -2.56 -0.12; Ga -1.70 2.38 -1.40; O 2.82 1.62 -0.75; O 1.17 0.99 -3.02; Ga 3.45 0.05 0.15; Ga 0.39 3.29 1.04; Ga -2.48 1.91 1.55", "imaginary_wavenumber_cm⁻¹": 149}, "end": {"hydrogen_is": "two H on metals", "hydrogen": [{"nearest_O_Å": 2.578, "its_metals": "Ga at 1.59 Å (4 O)", "other_H_Å": 4.38, "Bader_charge_e": -0.44}, {"nearest_O_Å": 2.504, "its_metals": "Ga at 1.64 Å (5 O), Ga at 1.99 Å (5 O)", "other_H_Å": 4.38, "Bader_charge_e": -0.47}]}, "end_over_the_start_eV": {"r²SCAN": 0.24, "HSE06": 0.24, "DD-PBE0": 0.22, "HISS": 0.16, "HSE06, relaxed": 0.22}, "barrier_eV": {"r²SCAN": 0.97, "HSE06": 1.04, "DD-PBE0": 1.06, "HISS": 1.11, "HSE06, relaxed": 1.03}, "barrier's_range_across_methods": {"eV": 0.14, "percent_of_their_mean": 14}, "zero-point_change_eV": -0.06, "rates": {"100 °C": {"prefactor_THz": 170.0, "log10_of_the_rate_per_second": {"r²SCAN": 1.1, "HSE06": 0.2, "DD-PBE0": 0.0, "HISS": -0.8, "HSE06, relaxed": 0.4}, "range_in_decades": 1.9, "H's_rate_over_D's": 1.2}, "250 °C": {"prefactor_THz": 140.0, "log10_of_the_rate_per_second": {"r²SCAN": 4.8, "HSE06": 4.2, "DD-PBE0": 4.0, "HISS": 3.4, "HSE06, relaxed": 4.3}, "range_in_decades": 1.4, "H's_rate_over_D's": 1.2}, "400 °C": {"prefactor_THz": 130.0, "log10_of_the_rate_per_second": {"r²SCAN": 6.8, "HSE06": 6.3, "DD-PBE0": 6.2, "HISS": 5.8, "HSE06, relaxed": 6.4}, "range_in_decades": 1.1, "H's_rate_over_D's": 1.1}}}, {"hop": "from two H on metals to H₂", "saddles_on_the_way": 1, "H_moves_Å": [1.19, 2.96], "film's_change": {"furthest_move": "Ga by 0.55 Å", "move_over_0.5_Å": "1 Ga", "bonds_broken": "2 Ga–O"}, "saddle": {"its_unstable_mode_moves_most": "H", "hydrogen": [{"nearest_O_Å": 2.31, "its_metals": "Ga at 1.81 Å (4 O)", "other_H_Å": 0.84, "Bader_charge_e": -0.19}, {"nearest_O_Å": 2.55, "its_metals": "Ga at 1.90 Å (3 O)", "other_H_Å": 0.84, "Bader_charge_e": 0.01}], "atoms_within_3.5_Å_of_the_moving_H_xyz": "H 0.00 0.00 0.00; H 0.45 -0.14 0.70; Ga -1.14 -0.75 -1.32; Ga 1.98 0.83 0.74; Ga -0.83 2.26 0.71; O -0.05 -2.33 -1.03; O -1.60 1.04 1.95; O 2.36 0.94 -1.11; O 0.95 2.14 1.58; O -2.17 -1.96 0.68; O 2.34 -0.58 1.94; O 0.04 3.02 -0.79; O -2.43 2.00 -0.41; O -0.20 -0.72 -3.22; Ga 1.55 -2.95 -0.21; O 0.77 -2.90 1.58; O 2.65 -1.81 -1.21; In 2.04 -0.53 -2.77", "imaginary_wavenumber_cm⁻¹": 400}, "end": {"hydrogen_is": "H₂", "hydrogen": [{"nearest_O_Å": 2.086, "other_H_Å": 0.751, "Bader_charge_e": 0.04}, {"nearest_O_Å": 2.302, "other_H_Å": 0.751, "Bader_charge_e": -0.07}], "trapped_electrons": {"of_the_highest_filled_level": "Ga with 3 O has 25% (and gains 0.75 e), Ga with 4 O has 17% (and gains 0.39 e)", "closest_of_those_metals": "Ga–Ga at 2.52 Å, against 3.44 in the perfect film"}}, "end_over_the_start_eV": {"r²SCAN": 1.11, "HSE06": 1.13, "DD-PBE0": 1.17, "HISS": 1.17, "HSE06, relaxed": 1.12}, "barrier_eV": {"r²SCAN": 1.39, "HSE06": 1.5, "DD-PBE0": 1.59, "HISS": 1.69, "HSE06, relaxed": 1.5}, "barrier's_range_across_methods": {"eV": 0.3, "percent_of_their_mean": 20}, "zero-point_change_eV": -0.05, "rates": {"100 °C": {"prefactor_THz": 350.0, "log10_of_the_rate_per_second": {"HSE06": -5.8, "DD-PBE0": -7.0, "HISS": -8.3, "HSE06, relaxed": -5.7}, "range_in_decades": 2.6, "H's_rate_over_D's": 1.1}, "250 °C": {"prefactor_THz": 360.0, "log10_of_the_rate_per_second": {"HSE06": 0.1, "DD-PBE0": -0.8, "HISS": -1.7, "HSE06, relaxed": 0.1}, "range_in_decades": 1.8, "H's_rate_over_D's": 1.1}, "400 °C": {"prefactor_THz": 380.0, "log10_of_the_rate_per_second": {"HSE06": 3.3, "DD-PBE0": 2.7, "HISS": 1.9, "HSE06, relaxed": 3.4}, "range_in_decades": 1.4, "H's_rate_over_D's": 1.1}}, "notes": ["At the saddle, in r²SCAN, the highest filled level lies over the conduction edge or within 0.3 eV of it, so in a larger cell the band may take its electrons."]}]}], "note_on_the_runs": "A run of rough relaxations has up to four, with the time of all and the steps of the longest.", "run_times": ["rough r²SCAN relaxations of a search, in our DFT code, 8 runs (181 atoms): 717 to 3,183 s each on 4 vCPUs (AMD EPYC, Intel Xeon).", "rough r²SCAN bands, with their saddles and descents, in our DFT code, 22 runs (181 atoms): 192 to 5,800 s each on 4 vCPUs (AMD EPYC, Intel Xeon).", "r²SCAN saddle search and single point, in our DFT code, 4 runs (181 atoms): 610 to 1,405 s each on 8 vCPUs (Intel Xeon).", "single points in HSE06, DD-PBE0, HISS, with the search for lower states, in our DFT code, 6 runs (181 atoms): 41 to 107 s each on one H100.", "HSE06 saddle search and single point, in our DFT code, 3 runs (181 atoms): 31 to 36 s each on one H100.", "r²SCAN relaxation and single point, in our DFT code, 3 runs (181 atoms): 458 to 759 s each on 8 vCPUs (Intel Xeon).", "HSE06 relaxation and single point, in our DFT code, 3 runs (181 atoms): 25 to 35 s each on one H100.", "the whole cell's rough r²SCAN force constants, by finite differences, in our DFT code, 4 runs (181 atoms): 219 to 251 s each on one H100."]}